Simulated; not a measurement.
{"series": "Single impacts of Xe on bare Pt(111), at 45° from the normal, aimed at point 22 of an evenly scattered sequence", "what_changes": "the impact's energy", "about": "These values are gathered from the members' own records, and the series may have further members that aren't given here. A pair of members is compared in the methods that have both. The methods disagree on it if two put it in opposite orders, each by more than any stated margin, and it's otherwise too close to tell if one is within that margin. Signs are counted likewise. A percentage is null where the mean size is within the margin. Agreement between methods doesn't show that they're right.", "quantities": [{"quantity": "the share of its energy that the projectile takes away, in %", "methods_and_checks": ["Each value is from one trajectory of a neutral atom into a slab at rest, by Born–Oppenheimer dynamics in VASP in the functional that is named. In r²SCAN this method passed our check against measured scattering and trapping of noble gases on Pt and W, which doesn't test damage or sputtering. The periodic cells are small, which can change what leaves and the damage. Such cells were tested against much larger ones with Ar, on a learned potential. Where either cell lost an atom off its top, both lost as many in about 70%. The counts of broken bonds differed by 28% of their mean. Bonds are judged by distance."], "members": [{"member": "4 eV", "note": "In r²SCAN: The Xe is reflected, and keeps 2.70 eV (67.5% of its energy). Nothing else leaves within 491 fs. No bond is left broken or new.", "r²SCAN": 67.5}, {"member": "6.8 eV", "note": "In r²SCAN: The Xe is reflected, and keeps 4.58 eV (67.4% of its energy). Nothing else leaves within 417 fs. No bond is left broken or new.", "r²SCAN": 67.4}, {"member": "14.3 eV", "note": "In r²SCAN: The Xe is reflected, and keeps 8.90 eV (62.2% of its energy). Nothing else leaves within 323 fs. No bond is left broken or new.", "r²SCAN": 62.2}]}, {"quantity": "the projectile's greatest depth beneath the host's highest atom, in Å", "methods_and_checks": ["Each value is from one trajectory of a neutral atom into a slab at rest, by Born–Oppenheimer dynamics in VASP in the functional that is named. In r²SCAN this method passed our check against measured scattering and trapping of noble gases on Pt and W, which doesn't test damage or sputtering."], "members": [{"member": "4 eV", "r²SCAN": -2.1}, {"member": "6.8 eV", "r²SCAN": -1.95}, {"member": "14.3 eV", "r²SCAN": -1.68}]}, {"quantity": "the greatest kinetic energy of any of the slab's atoms, in eV", "methods_and_checks": ["Each value is from one trajectory of a neutral atom into a slab at rest, by Born–Oppenheimer dynamics in VASP in the functional that is named. In r²SCAN this method passed our check against measured scattering and trapping of noble gases on Pt and W, which doesn't test damage or sputtering."], "members": [{"member": "4 eV", "r²SCAN": 0.53}, {"member": "6.8 eV", "r²SCAN": 0.96}, {"member": "14.3 eV", "r²SCAN": 1.9}]}, {"quantity": "the potential energy at the step with the greatest force on the projectile, in eV", "methods_and_checks": ["Single points in VASP on structures from one r²SCAN trajectory for each member, counted from the slab at rest and the projectile far away. All the methods share those structures, and what an impact leaves is partly chance, so their agreement doesn't make a jump between members a trend. No such energy has been checked against a measurement."], "members": [{"member": "4 eV", "r²SCAN": 1.41, "r²SCAN+rVV10": 1.1, "PBEsol": 1.0, "RPBE": 2.11}, {"member": "6.8 eV", "r²SCAN": 2.13, "r²SCAN+rVV10": 1.82, "PBEsol": 1.66, "RPBE": 2.87}, {"member": "14.3 eV", "r²SCAN": 3.75, "r²SCAN+rVV10": 3.42, "PBEsol": 3.17, "RPBE": 4.57}], "agreement": {"margin": 0.2, "all methods": {"on_each_member's_sign": {"agree": 3, "disagree": 0}, "on_each_pair's_order": {"agree": 3, "disagree": 0}}, "r²SCAN+rVV10 against r²SCAN": {"on_each_member's_sign": {"agree": 3, "disagree": 0}, "on_each_pair's_order": {"agree": 3, "disagree": 0}, "mean_difference": -0.317, "mean_absolute_difference_as_percent_of_the_mean_size": 13.0, "mean_absolute_difference_in_changes_between_members_as_percent_of_their_mean_size": 0.9}, "PBEsol against r²SCAN": {"on_each_member's_sign": {"agree": 3, "disagree": 0}, "on_each_pair's_order": {"agree": 3, "disagree": 0}, "mean_difference": -0.487, "mean_absolute_difference_as_percent_of_the_mean_size": 20.0, "mean_absolute_difference_in_changes_between_members_as_percent_of_their_mean_size": 7.3}, "RPBE against r²SCAN": {"on_each_member's_sign": {"agree": 3, "disagree": 0}, "on_each_pair's_order": {"agree": 3, "disagree": 0}, "mean_difference": 0.753, "mean_absolute_difference_as_percent_of_the_mean_size": 31.0, "mean_absolute_difference_in_changes_between_members_as_percent_of_their_mean_size": 5.1}}}]}